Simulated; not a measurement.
{"formula": "Sr4Pd4Sn3", "space_group": "C2/c", "property": "plasma frequency and Fermi velocity", "method": {"name": "r²SCAN", "program": "The DFT code and BoltzTraP2 26.3.1", "known_error": "In our tests on 28 metals, its plasma frequencies missed the measured ones by 13% in the median and were mostly too high, most of all in the magnets Fe and FeSn, at 1.7 and 2.6 times the measured."}, "notes": ["BoltzTraP2 interpolated the bands from 2248 irreducible k-points. The sums over the Fermi surface are at 300 K, without spin–orbit coupling. The plasma frequency is Drude's, unscreened. All electrons are taken to have one mean free path λ, which isn't calculated. Correlations that make electrons heavier are left out."], "values": {"plasma_frequency_eV": 2.34, "rms_fermi_velocity_1e5_m_per_s": 3.6, "resistivity_times_mean_free_path_1e-16_ohm_m2": 35.3, "lowest_plasma_frequency_eV": 2.09, "highest_plasma_frequency_eV": 2.75, "resistivity_times_mean_free_path_along_best_axis_1e-16_ohm_m2": 26.5, "resistivity_times_mean_free_path_along_worst_axis_1e-16_ohm_m2": 42.6}, "structure": {"cell": {"a": 22.812, "b": 6.285, "c": 8.569, "beta": 112.56}, "sites": [["Sr", "8f", 0.0655, 0.1485, 0.4602], ["Sr", "8f", 0.1713, 0.3851, 0.9276], ["Pd", "8f", 0.0622, 0.3703, 0.1002], ["Pd", "8f", 0.2195, 0.1452, 0.6076], ["Sn", "4e", 0, 0.6358, 0.25], ["Sn", "8f", 0.1727, 0.1255, 0.2691]], "relaxed_in": "r²SCAN", "starting_structure": "a guess, made by putting other elements into another crystal's structure, and relaxing or resizing it with learned potentials"}, "ground_state": {"method": "r²SCAN", "program": "dft", "energy_above_hull_meV_per_atom": 0, "magnetic_order": "none"}, "notes_on_the_results": {"notes": ["The plasma frequency is 2.75 eV at 21° from the normal to the ab plane, 2.10 at 4° from [10−1] and 2.09 along b, with a root mean square of 2.34. On their own k-mesh, these sums have 0.42 states per eV and atom at the Fermi level.", "The resistivity times λ is 26.5 × 10⁻¹⁶ Ω m² at 23° from the normal to the ab plane, 42.2 along b and 42.6 at 6° from [10−1], with a harmonic mean of 35.3."]}, "run_times": {"this_property": ["r²SCAN single point with band energies, 13 runs (22 atoms, 100 k-points): from 31 s (bands at 43 k-points) to 2.0 min (bands at 562 k-points) on 16 vCPUs, summing to 17 min.", "BoltzTraP2, band interpolation and Boltzmann transport, 5 runs (22 atoms, 8 bands): from 3 s (43 irreducible k-points) to 28 s (2,248 irreducible k-points) on 4 vCPUs (AMD EPYC), summing to 45 s.", "Together these used 4.6 vCPU-hours."]}}